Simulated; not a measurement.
{"formula": "Ba2LuPaO6", "space_group": "Fm-3m", "property": "effective masses", "method": {"name": "r²SCAN without spin–orbit coupling or phonons, as the bare bands' conductivity masses, averaged over each edge's carriers at 300 K", "program": "The DFT code and BoltzTraP2 26.3.1"}, "notes": ["The distance to the next band is the least at one k-point, among the states within 0.1 eV of the edge.", "A density-of-states mass gives the effective density of states at 300 K, and can lie under the conductivity mass where a band isn't parabolic.", "r²SCAN puts lutetium's filled 4f level too high, so it may form the valence top here or mix into it, where a real crystal's doesn't.", "Values are capped at 50 mₑ. A heavier mass is only rough, and the interpolation's noise can make it far too light.", "In reality an actinide's 5f bands are much changed by spin–orbit coupling and by correlation, which are left out, so the figures for any edge that is made of them are only a rough guide.", "The remaining notes are on the crystal's structure and ground state.", "Few compounds of Pa have been made, so a missing competing phase is likelier than usual.", "Where empty 5f levels set the gap, that in r²SCAN can be far narrower than a hybrid functional's, and we haven't tested it against measurement.", "With spin–orbit coupling a gap in r²SCAN is usually too narrow, so it needn't be nearer the real one than the gap without."], "caution": "Some of these results are doubtful; see the notes after them.", "structure": {"cell": {"a": 8.721}, "sites": [["Ba", "8c", 0.25, 0.25, 0.25], ["Lu", "4a", 0, 0, 0], ["Pa", "4b", 0.5, 0.5, 0.5], ["O", "24e", 0.2514, 0, 0]], "relaxed_in": "r²SCAN", "starting_structure": "a guess, made by putting other elements into another crystal's structure, and relaxing or resizing it with learned potentials"}, "values": {"electron_mass_mₑ": "over 50", "electron_density_of_states_mass_mₑ": 43, "effective_density_of_conduction_states_at_300_K_per_cm3": 7.1e+21, "conduction_bottom_at": "L", "distance_to_the_next_conduction_band_eV": 0.56, "hole_mass_mₑ": 1.1, "hole_density_of_states_mass_mₑ": 8.2, "effective_density_of_valence_states_at_300_K_per_cm3": 5.9e+20, "valence_top_at": "X", "distance_to_the_next_valence_band_eV": 0.0}, "ground_state": {"method": "r²SCAN", "program": "dft", "energy_above_hull_meV_per_atom": 20, "magnetic_order": "none"}, "notes_on_the_results": {"notes": ["The conduction band comes within 0.02 eV of its bottom at X too.", "Electrons, whose edge lies at L: 170 mₑ in all directions. Their band comes within 0.02 eV of that edge at X, where the gap counts as direct. Their density-of-states mass, with all bands and valleys, is 42.9 mₑ. At the edge's own wavevector, the next band lies 0.56 eV higher. Among the states within 0.1 eV of the edge, that vertical distance is no smaller.", "The remaining notes are on the crystal's structure and ground state.", "The crystal lies 20 meV per atom above another structure of this formula, one from our own calculations in space group I4/m."], "on_the_method": {"known_error": "We have no test on bands as narrow as its electrons', whose masses depend strongly on the functional, and whose real carriers often hop as small polarons."}}, "run_times": {"this_property": ["r²SCAN single point with band energies, 3 runs (10 atoms, 4×4×4 k-mesh): from 10 s (bands at 1 k-point) to 27 s (bands at 115 k-points) on 4 vCPUs (Intel Xeon), summing to 49 s.", "r²SCAN single point with band energies, 4 runs (10 atoms, 4×4×4 k-mesh): from 4 s (bands at 254 k-points) to 22 s (bands at 320 k-points) on 16 vCPUs, summing to 65 s.", "BoltzTraP2, band interpolation and Boltzmann transport (10 atoms, 4 bands, 604 irreducible k-points): 23 s on 4 vCPUs (AMD EPYC).", "Together these used 22 vCPU-minutes."]}}